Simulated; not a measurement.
{"material": "P6₃/mmc WSe₂(0001) on Pm-3m PbTiO₃(100)", "family": "junctions of semiconductors and insulators", "design": {"substrate": "PbTiO3 Pm-3m", "film": "WSe2", "fit": 1}, "method": "One abrupt interface between two stoichiometric slabs in vacuum, at 0 K, with the film strained to the substrate. Indices are on the axes of each space group's standard setting. Each crystal was relaxed beforehand in r²SCAN+rVV10 in VASP. The learned potential PET-MAD ranked its faces and endings, and with D3 chose the arrangement, and but for magnetic metals and some other magnets set the film's thinning and inner displacements and each slab's far face, which DFT holds as they are. r²SCAN+rVV10 in our DFT code (PAW, 480 eV, dipole correction) relaxed up to 6 Å on each side of the interface, and the same atoms of each slab alone, for up to three pairs of endings. The values are those of the pair with the highest work of separation less the cost of its two cuts, which is the potential's less what the bare slabs gain in DFT. Band edges are those of the unstrained bulk crystals in HSE06, plus any spin–orbit shift from r²SCAN in VASP, lined up by the atoms' potentials in each slab's middle, and followed to the interface along any field there.", "check_against_measurements": {"summary": "The valence offsets were compared with published measurements on 103 pairs, whatever face was measured, and the conduction offsets on 40, many of them derived from measured gaps. They were 0.91 and 0.93 eV off (root mean square). Half of the valence offsets were within 0.38 eV, but 19 missed by over 1 eV, and the worst by 3.9 eV. Sorted afterwards, those with a face that is said to be made neutral by a partly filled plane, or with a warning of a field, did no better than predicting no change, and those with a gap of over 6 eV were about 1.2 eV off. The work and the dipole are unchecked. About a fifth of the library was added after this comparison: most of its magnets, ordered alloys and semimetals, every crystal of over 24 atoms, and those with Pr, Nd or a noble gas.", "properties": {"valence offset": {"bar": "missed, with a mean error in a change of 0.92 eV, against a bar of 0.35 and 1.76 for predicting no change", "least_change_taken_as_resolved": "0.95 eV"}, "conduction offset": {"bar": "missed, with a mean error in a change of 0.70 eV, against a bar of 0.35 and 1.42 for predicting no change", "least_change_taken_as_resolved": "0.95 eV"}}}, "warnings": ["Nothing tests how far the two crystals would react in time, or whether this interface could be grown. Other faces, endings or oxygen contents can give very different values."], "caution": "Some of these results are doubtful; see the notes after them.", "substrate": {"formula": "PbTiO3", "space_group": "Pm-3m", "lattice_lengths_A": [3.93, 3.93, 3.93], "face": "(100)", "cells_in_the_ending": 1, "outer_planes_before_relaxing": "TiO₂, PbO at 2.0 Å", "on_the_relaxed_bare_face": "each element's outermost atom lies at a depth of 0.0 Å for O, 0.1 Å for Ti and 1.8 Å for Pb", "hse06_gap_eV": 2.71, "r2scan_rvv10_gap_without_spin_orbit_coupling_eV": 1.91, "spin_orbit_coupling_included": true, "bare_ionisation_energy_eV": 6.34, "bare_electron_affinity_eV": 3.63}, "film": {"formula": "WSe2", "space_group": "P6_3/mmc", "lattice_lengths_A": [3.299, 3.299, 13.083], "face": "(0001)", "cells_in_the_ending": 1, "outer_planes_before_relaxing": "Se, W at 1.7 Å", "on_the_relaxed_bare_face": "each element's outermost atom lies at a depth of 0.0 Å for Se and 1.7 Å for W", "note": "The lattice lengths are the unstrained crystal's, and the bare levels the strained film's.", "hse06_gap_eV": 1.42, "r2scan_rvv10_gap_without_spin_orbit_coupling_eV": 1.12, "spin_orbit_coupling_included": true, "bare_ionisation_energy_eV": 5.07, "bare_electron_affinity_eV": 3.66}, "fit": "5 cells of WSe₂(0001) on 3 of PbTiO₃(100), with [1-100] along [011], in 46.3 Å² and 135 atoms; the film is strained by +1.1% and −2.8% in the plane and +0.8% along its normal", "values": {"valence_offset_eV": 0.95, "conduction_offset_eV": -0.34, "work_of_separation_J_per_m2": 0.49, "shortest_distance_across_A": 3.0, "interface_dipole_eV": -0.32, "alignment": "straddling (type I), with the lower conduction edge in WSe₂ and the higher valence edge in WSe₂"}, "standard_errors": {}, "definitions": {"valence_offset_eV": "The film's valence edge less the substrate's.", "conduction_offset_eV": "The film's conduction edge less the substrate's.", "work_of_separation_J_per_m2": "The energy to part the interface into two relaxed slabs, with the film still strained.", "shortest_distance_across_A": "The shortest distance between an atom of the substrate and one of the film.", "interface_dipole_eV": "How far joining raises the film's levels against the substrate's, from where a common vacuum level puts them."}, "search": ["the learned potential PET-MAD, with D3's dispersion, relaxed 32 placings of 2 pairs of endings, and has a work of separation of 0.48 J/m² for this one", "PbTiO₃ ends, before relaxing and in one cell of its face, in TiO₂, PbO at 2.0 Å", "WSe₂ ends, before relaxing and in one cell of its face, in Se, W at 1.7 Å"], "other_endings": ["in the same DFT with PbTiO₃ ending in PbO, TiO₂ at 2.0 Å, which ranks 0.09 J/m² behind: valence offset +0.24 eV, conduction offset −1.06 eV, dipole +0.11 eV and work of separation 0.39 J/m², with a bare ionisation energy of 5.20 eV for PbTiO₃ and Se–Pb nearest across (its joined cell's furthest atom, of Se, moved 1.76 Å; less sure, for a rearranged joined cell and a rearranged bare slab)"], "bonding": "shortest distance across 3.00 Å (Se–Ti, the film's atom first); contacts within 1.17 times their covalent radii and 0.7 Å of both atoms' shortest: Se–Ti 6.5 per nm² at 3.00–3.25 Å", "structure": {"cell_A": [[3.93, 3.93, 0.0], [-7.859, 3.93, 0.0], [0.0, 0.0, 57.6]], "symbols": "Pb O Ti O O Pb O Ti O O Pb O Ti O O Pb O Ti O O Pb O Ti O O Pb O Ti O O Pb O Ti O O Pb O Ti O O Pb O Ti O O Pb O Ti O O Pb O Ti O O Pb O Ti O O Pb O Ti O O Pb O Ti O O Pb O Ti O O Se W Se Se W Se Se W Se Se W Se Se W Se Se W Se Se W Se Se W Se Se W Se Se W Se Se W Se Se W Se Se W Se Se W Se Se W Se Se W Se Se W Se Se W Se Se W Se Se W Se", "substrate_atoms": 75, "positions_from_the_learned_potential_A": [[-3.49, 3.98, 6.96], [-2.1, 5.89, 6.95], [-1.84, 5.92, 8.82], [-3.97, 5.86, 8.87], [-2.09, 3.92, 8.83], [-3.72, 3.96, 10.88], [-2.05, 5.88, 10.84], [-1.96, 5.89, 12.81], [-3.93, 5.89, 12.81], [-1.96, 3.93, 12.81], [-3.93, 3.93, 14.77], [-1.96, 5.89, 14.77], [-1.96, 5.89, 16.74], [-3.93, 5.89, 16.74], [-1.96, 3.93, 16.74], [-3.93, 3.93, 18.7], [-1.96, 5.89, 18.7], [-2.04, 5.84, 20.63], [-3.89, 5.94, 20.65], [-1.9, 3.96, 20.65], [-4.07, 3.84, 22.77], [-1.9, 5.94, 22.63], [-2.05, 5.82, 24.49], [-3.87, 5.94, 24.56], [-1.9, 3.98, 24.56], [-7.42, 3.98, 6.96], [1.83, 1.96, 6.95], [-5.77, 5.92, 8.82], [-0.04, 1.93, 8.87], [-6.02, 3.92, 8.83], [-7.65, 3.96, 10.88], [1.88, 1.95, 10.84], [-5.89, 5.89, 12.81], [0.0, 1.96, 12.81], [-5.89, 3.93, 12.81], [0.0, 0.0, 14.77], [-5.89, 5.89, 14.77], [-5.89, 5.89, 16.74], [0.0, 1.96, 16.74], [-5.89, 3.93, 16.74], [0.0, 0.0, 18.7], [-5.89, 5.89, 18.7], [1.89, 1.91, 20.63], [0.04, 2.01, 20.64], [-5.84, 3.96, 20.65], [3.81, 3.82, 22.76], [2.02, 2.02, 22.64], [1.87, 1.9, 24.48], [0.06, 2.02, 24.61], [-5.85, 3.97, 24.56], [0.44, 3.98, 6.96], [-2.1, 1.96, 6.95], [-1.84, 1.99, 8.82], [-0.04, 5.86, 8.87], [1.84, 3.92, 8.83], [0.21, 3.96, 10.88], [-2.05, 1.95, 10.84], [-1.96, 1.96, 12.81], [-0.0, 5.89, 12.81], [1.96, 3.93, 12.81], [0.0, 3.93, 14.77], [-1.96, 1.96, 14.77], [-1.96, 1.96, 16.74], [-0.0, 5.89, 16.74], [1.96, 3.93, 16.74], [0.0, 3.93, 18.7], [-1.96, 1.96, 18.7], [-2.03, 1.91, 20.62], [-3.88, 2.01, 20.64], [2.02, 3.96, 20.64], [-0.14, 3.84, 22.74], [-1.9, 2.0, 22.64], [-2.05, 1.89, 24.47], [-3.88, 2.01, 24.57], [2.03, 3.97, 24.6], [-0.17, 5.52, 50.65], [1.65, 4.98, 48.98], [-0.17, 5.52, 47.31], [1.66, 4.98, 43.98], [-0.17, 5.52, 42.31], [1.66, 4.98, 40.63], [-0.17, 5.51, 37.39], [1.65, 4.98, 35.71], [-0.17, 5.51, 34.04], [0.35, 3.69, 30.84], [-1.46, 4.22, 29.16], [0.36, 3.7, 27.5], [-6.46, 3.94, 50.65], [-4.63, 3.41, 48.98], [-6.46, 3.95, 47.31], [-4.63, 3.41, 43.98], [-6.45, 3.94, 42.31], [-4.63, 3.41, 40.63], [-6.46, 3.94, 37.39], [-4.64, 3.41, 35.71], [-6.46, 3.94, 34.04], [-2.0, 6.05, 30.81], [-3.83, 6.59, 29.15], [-2.0, 6.04, 27.47], [-3.31, 4.73, 50.65], [-1.49, 4.2, 48.98], [-3.31, 4.73, 47.31], [-1.48, 4.2, 43.98], [-3.31, 4.73, 42.31], [-1.49, 4.19, 40.63], [-3.32, 4.73, 37.39], [-1.49, 4.19, 35.71], [-3.32, 4.73, 34.04], [-2.79, 2.91, 30.82], [-4.61, 3.44, 29.14], [-2.76, 2.89, 27.5], [-0.96, 2.37, 50.65], [0.87, 1.84, 48.98], [-0.96, 2.37, 47.31], [0.87, 1.84, 43.98], [-0.95, 2.37, 42.31], [0.87, 1.84, 40.63], [-0.96, 2.37, 37.39], [0.87, 1.83, 35.71], [-0.96, 2.37, 34.04], [-0.43, 0.54, 30.83], [1.68, 5.0, 29.18], [-0.43, 0.56, 27.5], [2.19, 3.16, 50.65], [-3.85, 6.56, 48.98], [2.19, 3.16, 47.31], [-3.84, 6.55, 43.98], [2.19, 3.16, 42.31], [-3.84, 6.55, 40.63], [2.18, 3.15, 37.39], [-3.85, 6.55, 35.71], [2.18, 3.15, 34.04], [-5.14, 5.26, 30.81], [0.88, 1.87, 29.17], [-5.16, 5.29, 27.49]], "relaxed_positions_A": [[-3.49, 3.98, 6.96], [-2.1, 5.89, 6.95], [-1.84, 5.92, 8.82], [-3.97, 5.86, 8.87], [-2.09, 3.92, 8.83], [-3.72, 3.96, 10.88], [-2.05, 5.88, 10.84], [-1.96, 5.89, 12.81], [-3.93, 5.89, 12.81], [-1.96, 3.93, 12.81], [-3.93, 3.93, 14.77], [-1.96, 5.89, 14.77], [-1.96, 5.89, 16.74], [-3.93, 5.89, 16.74], [-1.96, 3.93, 16.74], [-3.93, 3.93, 18.7], [-1.96, 5.89, 18.7], [-2.03, 5.83, 20.63], [-3.89, 5.94, 20.65], [-1.92, 3.96, 20.64], [-4.04, 3.83, 22.75], [-1.91, 5.94, 22.64], [-2.04, 5.83, 24.48], [-3.88, 5.96, 24.58], [-1.9, 3.98, 24.59], [-7.42, 3.98, 6.96], [1.83, 1.96, 6.95], [-5.77, 5.92, 8.82], [-0.04, 1.93, 8.87], [-6.02, 3.92, 8.83], [-7.65, 3.96, 10.88], [1.88, 1.95, 10.84], [-5.89, 5.89, 12.81], [0.0, 1.96, 12.81], [-5.89, 3.93, 12.81], [0.0, 0.0, 14.77], [-5.89, 5.89, 14.77], [-5.89, 5.89, 16.74], [0.0, 1.96, 16.74], [-5.89, 3.93, 16.74], [0.0, 0.0, 18.7], [-5.89, 5.89, 18.7], [1.9, 1.91, 20.63], [0.04, 2.01, 20.64], [-5.84, 3.97, 20.65], [3.84, 3.84, 22.79], [2.01, 2.02, 22.65], [1.9, 1.89, 24.48], [0.06, 2.03, 24.61], [-5.84, 3.98, 24.57], [0.44, 3.98, 6.96], [-2.1, 1.96, 6.95], [-1.84, 1.99, 8.82], [-0.04, 5.86, 8.87], [1.84, 3.92, 8.83], [0.21, 3.96, 10.88], [-2.05, 1.95, 10.84], [-1.96, 1.96, 12.81], [0.0, 5.89, 12.81], [1.96, 3.93, 12.81], [0.0, 3.93, 14.77], [-1.96, 1.96, 14.77], [-1.96, 1.96, 16.74], [0.0, 5.89, 16.74], [1.96, 3.93, 16.74], [0.0, 3.93, 18.7], [-1.96, 1.96, 18.7], [-2.03, 1.9, 20.62], [-3.89, 2.01, 20.65], [2.01, 3.97, 20.64], [-0.09, 3.85, 22.8], [-1.9, 2.01, 22.65], [-2.04, 1.91, 24.47], [-3.88, 2.02, 24.57], [2.03, 3.99, 24.6], [-0.22, 5.46, 50.81], [1.6, 4.93, 49.14], [-0.22, 5.46, 47.46], [1.61, 4.93, 44.14], [-0.22, 5.46, 42.47], [1.61, 4.93, 40.79], [-0.23, 5.46, 37.55], [1.6, 4.92, 35.87], [-0.22, 5.46, 34.2], [0.34, 3.68, 30.85], [-1.47, 4.21, 29.16], [0.35, 3.68, 27.48], [-6.51, 3.89, 50.81], [-4.68, 3.36, 49.14], [-6.51, 3.89, 47.46], [-4.68, 3.35, 44.14], [-6.51, 3.89, 42.47], [-4.68, 3.35, 40.79], [-6.51, 3.88, 37.55], [-4.69, 3.35, 35.87], [-6.51, 3.88, 34.2], [-2.01, 6.04, 30.81], [-3.84, 6.58, 29.15], [-2.01, 6.03, 27.48], [-3.36, 4.68, 50.81], [-1.54, 4.14, 49.14], [-3.36, 4.68, 47.46], [-1.54, 4.14, 44.14], [-3.36, 4.67, 42.47], [-1.54, 4.14, 40.79], [-3.37, 4.67, 37.55], [-1.54, 4.14, 35.87], [-3.37, 4.67, 34.2], [-2.8, 2.9, 30.83], [-4.62, 3.43, 29.13], [-2.78, 2.88, 27.49], [-1.01, 2.32, 50.81], [0.82, 1.78, 49.14], [-1.01, 2.32, 47.46], [0.82, 1.78, 44.14], [-1.0, 2.32, 42.47], [0.82, 1.78, 40.79], [-1.01, 2.31, 37.55], [0.81, 1.78, 35.87], [-1.01, 2.31, 34.2], [-0.44, 0.53, 30.84], [1.67, 4.99, 29.17], [-0.44, 0.54, 27.49], [2.14, 3.1, 50.81], [-3.9, 6.5, 49.14], [2.14, 3.1, 47.46], [-3.89, 6.5, 44.14], [2.14, 3.1, 42.47], [-3.9, 6.5, 40.79], [2.13, 3.1, 37.55], [-3.9, 6.49, 35.87], [2.13, 3.1, 34.2], [-5.15, 5.25, 30.82], [0.87, 1.86, 29.17], [-5.17, 5.27, 27.48]], "largest_force_eV_per_A": 0.072}, "notes_on_the_results": {"warnings": ["The joined cell has rearranged, moving an atom of Se in WSe₂ by 1.8 Å, and another search could end elsewhere.", "Alone, the slab of WSe₂ has rearranged, moving an atom of Se by 1.8 Å, much as in the joined cell. Its bare levels are that slab's, and the work is measured against it."]}, "run_times": ["structure search with the learned potential PET-MAD and D3 (135 atoms): 355 s on 16 vCPUs (AMD EPYC).", "r²SCAN+rVV10 potentials and edges of a bulk crystal in our DFT code, 2 runs (5 to 6 atoms): 6 to 7 s each on 16 vCPUs (AMD EPYC).", "HSE06 band edges of a bulk crystal in our DFT code, 2 runs (5 to 6 atoms): 5 to 15 s each on 16 vCPUs (AMD EPYC).", "r²SCAN+rVV10 relaxation of a slab in our DFT code, 5 runs (60 to 135 atoms): 77 to 937 s each on 16 vCPUs (Intel Xeon).", "r²SCAN+rVV10 single point of a slab in our DFT code, 5 runs (60 to 135 atoms): 71 to 413 s each on 16 vCPUs (AMD EPYC, Intel Xeon)."]}